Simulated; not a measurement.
{"property": "energy of a planar fault", "host": "TiAl", "host_structure": "L1₀", "fault": "coherent twin boundary on (1 1 1)", "condition": "+2% of biaxial strain", "series": ["The coherent twin boundary on (1 1 1) in L1₀ TiAl, by biaxial strain"], "definition": "The energy is the excess over the perfect crystal, for each unit of the fault's area. The crystal is mirrored across the boundary. The strain lies in the fault's plane, and the crystal is free along the normal.", "method": "r²SCAN, with plane waves and PAW, in a periodic cell of 32 atoms with no vacuum, and two boundaries in its 37 Å. Its structure was searched for in the unstrained neutral crystal. The learned potential PET-MAD relaxed 4 shaken starts, and 4 in cells doubled in the plane. r²SCAN relaxed the ideal structure, the potential's lowest and a shake of the best, with the atoms and the cell's third vector free. No atom was added or removed. The best was then shaken and relaxed again with the biaxial strain, so a quite different form that this favours would be missed. The plane waves faded out smoothly about a cutoff of 360 eV, with Gaussian smearing of 0.2 eV, and energies are taken to zero width. It was relaxed on 14×8×1 k-points, and its energy is on 28×16×3. The DFT code's search for lower electronic states ran on each final structure, on the coarser mesh, and included magnetic ones. PBEsol, RPBE and LDA repeated it as single points on r²SCAN's structures, at 330, 330 and 330 eV. The structures were scaled by 0.994 for PBEsol, 1.012 for RPBE and 0.984 for LDA, which brings the pure host to that functional's own volume. There is no spin–orbit coupling, and no vibration or temperature. Neighbours are listed out to 3.43 Å, or to 1.22 times the nearest one's distance if that is more.", "known_errors": "Boundaries of this sort haven't been checked against measurements. Cells half as long again moved 14 faults' energies by 1.2 mJ/m² (0.5%) on average, and at most by 9 (2.5%). A search with about three times the starts changed none of 19 boundaries drawn at random. A metal's expansion is an estimate, corrected by the finer mesh's stress and a guessed stiffness, and can differ by 0.05 Å from its relaxed structure's. The effect of strain or of carriers hasn't been checked against measurements.", "fault_energy_mJ_per_m2": {"r2SCAN": 77.4, "PBEsol": 56.6, "RPBE": 63.7, "LDA": 54.4}, "agreement": "The methods agree on the sign. They span 23, or 36% of their mean size.", "at_the_fault_r2SCAN": {"energy_for_each_cell_of_the_plane_meV": 69.8, "area_of_that_cell_ang2": 14.46, "on_the_coarser_mesh_mJ_per_m2": 80.5, "expansion_along_the_normal_ang": -0.02, "nearest_inequivalent_atoms": [{"element": "Al", "height_ang": -4.59, "neighbours_ang": "1 Al at 2.794, 1 Al at 2.821, 4 Ti at 2.849, 2 Al at 2.869, 4 Ti at 2.899", "bader_charge_e": -0.78}, {"element": "Ti", "height_ang": -4.57, "neighbours_ang": "1 Ti at 2.777, 1 Ti at 2.809, 4 Al at 2.861, 2 Ti at 2.869, 4 Al at 2.899", "bader_charge_e": 0.76}, {"element": "Ti", "height_ang": -2.3, "neighbours_ang": "1 Ti at 2.777, 1 Ti at 2.796, 2 Al at 2.848, 2 Al at 2.859, 2 Ti at 2.869, 2 Al at 2.895, 2 Al at 2.904", "bader_charge_e": 0.74}, {"element": "Al", "height_ang": -2.27, "neighbours_ang": "1 Al at 2.783, 1 Al at 2.821, 2 Ti at 2.844, 2 Ti at 2.862, 2 Al at 2.869, 2 Ti at 2.895, 2 Ti at 2.904", "bader_charge_e": -0.68}, {"element": "Ti", "height_ang": 0.0, "neighbours_ang": "2 Ti at 2.796, 4 Al at 2.844, 2 Ti at 2.869, 2 Al at 2.872, 2 Al at 2.927", "bader_charge_e": 0.75}, {"element": "Al", "height_ang": 0.0, "neighbours_ang": "2 Al at 2.783, 4 Ti at 2.859, 2 Al at 2.869, 2 Ti at 2.872, 2 Ti at 2.927", "bader_charge_e": -0.84}]}, "perfect_crystal_r2SCAN": {"space_group": "P4/mmm (123)", "unstrained_cell_to_which_the_indices_refer": {"a_ang": 3.977, "b_ang": 3.977, "c_ang": 4.062, "alpha": 90.0, "beta": 90.0, "gamma": 90.0}, "bulk_modulus_at_fixed_shape_and_sites_GPa": 121, "stress_xx_yy_zz_GPa_tension_positive": [4.8, 5.6, 0.0], "atoms": [{"element": "Ti", "neighbours_ang": "2 Ti at 2.807, 4 Al at 2.852, 2 Ti at 2.869, 4 Al at 2.899", "bader_charge_e": 0.76}, {"element": "Al", "neighbours_ang": "2 Al at 2.807, 4 Ti at 2.852, 2 Al at 2.869, 4 Ti at 2.899", "bader_charge_e": -0.76}]}, "structure_r2SCAN": {"space_group": "Pmma (51)", "cell_ang": [[2.869, 0.0, 0.0], [0.0, 5.04, 0.0], [0.0, 0.0, 36.663]], "atoms_ang": ["Al 1.433 4.435 0.038", "Ti -0.001 1.916 0.038", "Al 1.433 1.012 2.333", "Ti -0.001 3.535 2.330", "Al 1.433 2.621 4.618", "Ti -0.001 0.103 4.633", "Al 1.433 4.229 6.935", "Ti -0.001 1.704 6.901", "Ti -0.001 3.290 9.203", "Al 1.433 0.802 9.203", "Ti -0.001 1.704 11.506", "Al 1.433 4.229 11.472", "Ti -0.001 0.103 13.774", "Al 1.433 2.621 13.789", "Ti -0.001 3.535 16.077", "Al 1.433 1.012 16.074", "Ti -0.001 1.916 18.369", "Al 1.433 4.435 18.369", "Ti -0.001 0.296 20.661", "Al 1.433 2.819 20.665", "Ti -0.001 3.728 22.965", "Al 1.433 1.210 22.949", "Ti -0.001 2.127 25.233", "Al 1.433 4.641 25.266", "Ti -0.001 0.541 27.535", "Al 1.433 3.029 27.535", "Al 1.433 4.641 29.804", "Ti -0.001 2.127 29.837", "Al 1.433 1.210 32.121", "Ti -0.001 3.728 32.105", "Al 1.433 2.819 34.405", "Ti -0.001 0.296 34.409"]}, "notes_on_the_results": {"doubts": ["For 2 of the structures r²SCAN's search found a state with moments on most atoms of an element, of up to 0.6 μB, and up to 4.3 meV an atom lower. The host isn't a magnet, so that was taken as the functional's error, and the state without spin is given."]}, "run_times": ["r²SCAN relaxation of the perfect crystal, in the DFT code (2 atoms): 26 s on 8 vCPUs (AMD EPYC).", "a search of a boundary's structures on the learned potential PET-MAD (32 atoms): 47 s on 16 vCPUs (AMD EPYC).", "r²SCAN relaxation of a fault, with single points of it and of the perfect crystal, in the DFT code (32 atoms): 1,202 s on 16 vCPUs (AMD EPYC).", "r²SCAN relaxation of a fault under its strain or carriers, with single points of it and of the perfect crystal, in the DFT code (32 atoms): 2,264 s on 16 vCPUs (Intel Xeon).", "PBEsol search for the perfect crystal's volume, in the DFT code (2 atoms): 9 s on 8 vCPUs (AMD EPYC).", "PBEsol single points on r²SCAN's structures, in the DFT code (32 atoms): 214 s on 16 vCPUs (Intel Xeon).", "RPBE search for the perfect crystal's volume, in the DFT code (2 atoms): 12 s on 8 vCPUs (AMD EPYC).", "RPBE single points on r²SCAN's structures, in the DFT code (32 atoms): 431 s on 16 vCPUs (Intel Xeon).", "LDA search for the perfect crystal's volume, in the DFT code (2 atoms): 6 s on 8 vCPUs (AMD EPYC).", "LDA single points on r²SCAN's structures, in the DFT code (32 atoms): 170 s on 16 vCPUs (Intel Xeon)."]}